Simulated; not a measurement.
{"formula": "Fr2MgTe2", "space_group": "Ibam", "property": "orbital make-up of the electronic states", "method": {"name": "r²SCAN+rVV10, with Löwdin's projections of the states", "program": "our DFT code", "known_error": "In our tests on 61 crystals, our DFT code and VASP agreed within 0.05 eV on a centre and 1 point on a share nine times in ten, but another choice of orbitals often changes a share by 10 to 60% of itself, and typically moves a centre by 0.1 eV, or by 0.3 for an early metal's d and 0.7 for a metal's p."}, "notes": ["Our DFT code projects the states on free atoms' orbitals, made orthogonal by Löwdin's method, and our own script averages over energy, so counts and shares are approximate.", "A shell's centre is the mean energy of the middle 80% of its filled states, over all its element's atoms, and its marks are the means around their 10% and 90% points. Its count includes its share of the bonds, so a formally empty shell has one too.", "Energies are from the valence-band top, and states are counted down to −17 eV. A shell may have gaps between its marks, so its centre is a mean and needn't be a level. Weight in a distant band can pull a mark far out, and the centre too.", "The shares of the highest filled and the lowest empty state are means over any states that are degenerate with them. Those within 0.3 eV can differ, since a flatter band nearby can outweigh that state.", "These states are calculated without spin–orbit coupling, which would split Te 5p.", "The remaining notes are on the crystal's structure and ground state.", "Nearly all the compounds of Fr from which the hull is built are copies of like elements' compounds, so a missing competing phase is likelier than usual.", "The gap in r²SCAN+rVV10 is typically 20 to 30% too narrow, by our tests."], "caution": "Some of these results are doubtful; see the notes after them.", "values": {"filled_shells": {"Te 5s": {"electrons_per_atom": 1.9, "centre_eV": -9.71, "lower_mark_eV": -10.0, "upper_mark_eV": -8.6}, "Te 5p": {"electrons_per_atom": 5.3, "centre_eV": -1.01, "lower_mark_eV": -2.4, "upper_mark_eV": -0.3}}, "shares_within_0.3_eV_of_the_valence_band_top_percent": {"Te 5p": 96, "the rest": 4}, "shares_within_0.3_eV_of_the_conduction_band_bottom_percent": {"Te 5s": 21, "Te 5p": 4, "the rest": 74}, "shares_of_the_highest_filled_state_percent": {"Te 5p": 97, "the rest": 3}, "shares_of_the_lowest_empty_state_percent": {"Te 5s": 23, "the rest": 77}}, "structure": {"cell": {"a": 8.09, "b": 15.538, "c": 7.296}, "sites": [["Fr", "8j", 0.1646, 0.3524, 0], ["Mg", "4a", 0, 0, 0.25], ["Te", "8j", 0.1836, 0.0999, 0]], "relaxed_in": "r²SCAN+rVV10", "starting_structure": "a guess, made by putting other elements into another crystal's structure, with its cell estimated from like compounds, by learned potentials and a fit to DFT's volumes"}, "ground_state": {"method": "r²SCAN+rVV10", "program": "our DFT code", "energy_above_hull_meV_per_atom": 0, "magnetic_order": "none"}, "notes_on_the_results": {"notes": ["The rest of the states lies in shells that aren't named, such as most elements' outer s, or in no orbital, as between the atoms. At the conduction-band bottom it is so large that the named shells are a poor description. Most metals' empty p shells aren't projected on, so their neighbours' counts and shares take in part of that weight."]}, "run_times": {"this_property": ["Our DFT code, r²SCAN+rVV10 single point with density of states (10 atoms, 4×4×4 k-mesh, 9×9×9 k-mesh for the density of states): 70 s on 16 vCPUs (Intel Xeon)."]}}